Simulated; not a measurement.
{"series": "added HX (5.1 per nm², or 7/2 for each (1×1) cell of the unreconstructed face), on a rearranged form of bare β-Ga₂O₃(010)", "what_changes": "the halogen X", "about": "These values are gathered from the members' own records, and the series may have further members that aren't given here. A pair of members is compared in the methods that have both. The methods disagree on it if two put it in opposite orders, each by more than any stated margin, and it's otherwise too close to tell if one is within that margin. Signs are counted likewise. A percentage is null where the mean size is within the margin. Agreement between methods doesn't show that they're right.", "quantities": [{"quantity": "the mean energy of HX(g) → HX(surface, split or whole), in eV", "methods_and_checks": ["r²SCAN+rVV10, on the lowest structures that a search on learned potentials and DFT's relaxations found. A mean or a change counts from the starting surface. RPBE, rev-vdW-DF2 and HSE06 are single points on the r²SCAN+rVV10 structures and lattice, and of those only rev-vdW-DF2 has dispersion. The cell keeps the untreated lattice, so a modified layer can be strained. Energies have no zero-point, thermal or spin–orbit terms, and none is a barrier. These values haven't been checked against measurements. The starting surface is a rearranged form, which a search with nothing added found below the surface as it was first made."], "members": [{"member": "F", "note": "Back bonds broken in the cell: 14. Added atoms that lie beneath a neighbour, other than H on N, O or a halogen: 0. Atoms other than H, N, O, S and halogens that lie over 1.2 Å from the starting places that they best match: 4 Ga (up to 5.0 Å). Still whole: 0 of the 7 HF. New bonds among the surface's own atoms: 10 Ga–O. These changes count from the rearranged start. Of the back bonds of the surface as it was first made it breaks fewer (none), so some may only undo that rearrangement.", "r²SCAN+rVV10": -2.11, "RPBE": -1.24, "rev-vdW-DF2": -1.78, "HSE06": -1.76}, {"member": "Cl", "note": "Back bonds broken in the cell: 14. Added atoms that lie beneath a neighbour, other than H on N, O or a halogen: 0. Atoms other than H, N, O, S and halogens that lie over 1.2 Å from the starting places that they best match: 4 Ga (up to 5.0 Å). Still whole: 0 of the 7 HCl. New bonds among the surface's own atoms: 10 Ga–O. These changes count from the rearranged start. Of the back bonds of the surface as it was first made it breaks fewer (none), so some may only undo that rearrangement.", "r²SCAN+rVV10": -2.25, "RPBE": -1.26, "rev-vdW-DF2": -1.93, "HSE06": -1.87}, {"member": "Br", "note": "Back bonds broken in the cell: 14. Added atoms that lie beneath a neighbour, other than H on N, O or a halogen: 0. Atoms other than H, N, O, S and halogens that lie over 1.2 Å from the starting places that they best match: 4 Ga (up to 5.0 Å). Still whole: 0 of the 7 HBr. New bonds among the surface's own atoms: 10 Ga–O. These changes count from the rearranged start. Of the back bonds of the surface as it was first made it breaks fewer (none), so some may only undo that rearrangement.", "r²SCAN+rVV10": -2.37, "RPBE": -1.32, "rev-vdW-DF2": -2.04, "HSE06": -1.96}], "agreement": {"margin": 0.03, "all methods": {"on_each_member's_sign": {"agree": 3, "disagree": 0}, "on_each_pair's_order": {"agree": 2, "disagree": 0, "too_close_to_tell": 1}}, "RPBE against r²SCAN+rVV10": {"on_each_member's_sign": {"agree": 3, "disagree": 0}, "on_each_pair's_order": {"agree": 2, "disagree": 0, "too_close_to_tell": 1}, "mean_difference": 0.97, "mean_absolute_difference_as_percent_of_the_mean_size": 43.2, "mean_absolute_difference_in_changes_between_members_as_percent_of_their_mean_size": 69.2}, "rev-vdW-DF2 against r²SCAN+rVV10": {"on_each_member's_sign": {"agree": 3, "disagree": 0}, "on_each_pair's_order": {"agree": 3, "disagree": 0}, "mean_difference": 0.327, "mean_absolute_difference_as_percent_of_the_mean_size": 14.6, "mean_absolute_difference_in_changes_between_members_as_percent_of_their_mean_size": 3.8}, "HSE06 against r²SCAN+rVV10": {"on_each_member's_sign": {"agree": 3, "disagree": 0}, "on_each_pair's_order": {"agree": 3, "disagree": 0}, "mean_difference": 0.38, "mean_absolute_difference_as_percent_of_the_mean_size": 16.9, "mean_absolute_difference_in_changes_between_members_as_percent_of_their_mean_size": 23.1}}}, {"quantity": "the rise of the vacuum level over the slab's inside, in eV", "methods_and_checks": ["r²SCAN+rVV10, on the lowest structures that a search on learned potentials and DFT's relaxations found. A mean or a change counts from the starting surface. RPBE, rev-vdW-DF2 and HSE06 are single points on the r²SCAN+rVV10 structures and lattice, and of those only rev-vdW-DF2 has dispersion. The cell keeps the untreated lattice, so a modified layer can be strained. Energies have no zero-point, thermal or spin–orbit terms, and none is a barrier. These values haven't been checked against measurements. The starting surface is a rearranged form, which a search with nothing added found below the surface as it was first made. A rebuilt layer's shift of levels depends on the structure that its search ended in, which all the methods share. In 76 such layers a second search moved it by a mean 22% (0.24 eV) in r²SCAN+rVV10, and by up to 2 eV, with a change of sign. It moved 78 plain overlayers' shifts by a mean 4%, and seven of those by 0.05 to 0.5 eV."], "members": [{"member": "F", "r²SCAN+rVV10": -0.09, "RPBE": -0.06, "rev-vdW-DF2": -0.07, "HSE06": -0.06}, {"member": "Cl", "r²SCAN+rVV10": -0.31, "RPBE": -0.23, "rev-vdW-DF2": -0.33, "HSE06": -0.31}, {"member": "Br", "r²SCAN+rVV10": -0.46, "RPBE": -0.41, "rev-vdW-DF2": -0.52, "HSE06": -0.47}], "agreement": {"margin": 0.03, "all methods": {"on_each_member's_sign": {"agree": 3, "disagree": 0}, "on_each_pair's_order": {"agree": 3, "disagree": 0}}, "RPBE against r²SCAN+rVV10": {"on_each_member's_sign": {"agree": 3, "disagree": 0}, "on_each_pair's_order": {"agree": 3, "disagree": 0}, "mean_difference": 0.0533, "mean_absolute_difference_as_percent_of_the_mean_size": 18.6, "mean_absolute_difference_in_changes_between_members_as_percent_of_their_mean_size": 13.5}, "rev-vdW-DF2 against r²SCAN+rVV10": {"on_each_member's_sign": {"agree": 3, "disagree": 0}, "on_each_pair's_order": {"agree": 3, "disagree": 0}, "mean_difference": -0.02, "mean_absolute_difference_as_percent_of_the_mean_size": 11.6, "mean_absolute_difference_in_changes_between_members_as_percent_of_their_mean_size": 21.6}, "HSE06 against r²SCAN+rVV10": {"on_each_member's_sign": {"agree": 3, "disagree": 0}, "on_each_pair's_order": {"agree": 3, "disagree": 0}, "mean_difference": 0.00667, "mean_absolute_difference_as_percent_of_the_mean_size": 4.7, "mean_absolute_difference_in_changes_between_members_as_percent_of_their_mean_size": 10.8}}}, {"quantity": "the energy to take off GaX₃(g), in eV", "methods_and_checks": ["r²SCAN+rVV10. Each value is one local removal from the lowest structure that a search found, with ligands from within 5 Å. What stays behind was only relaxed, so a value is an upper bound, and can jump by several eV between members with the atom that was within reach and how well its hole heals. All the methods share those structures, so their agreement doesn't make such a jump a trend in etching. None has been checked against a measurement. RPBE, rev-vdW-DF2 and HSE06 are single points on the r²SCAN+rVV10 structures and lattice, and of those only rev-vdW-DF2 has dispersion. The cell keeps the untreated lattice, so a modified layer can be strained. Energies have no zero-point, thermal or spin–orbit terms, and none is a barrier."], "members": [{"member": "F", "note": "Bonds cut: 4 Ga–O and 3 Ga–F. It had none of its 3 ligands, and took 3 from other atoms.", "r²SCAN+rVV10": 5.13, "RPBE": 2.74, "rev-vdW-DF2": 4.18, "HSE06": 4.24}, {"member": "Cl", "note": "Bonds cut: 3 Ga–O and 2 Ga–Cl. It had 1 of its 3 ligands, and took 2 from other atoms.", "r²SCAN+rVV10": 4.31, "RPBE": 1.51, "rev-vdW-DF2": 3.57, "HSE06": 2.98}, {"member": "Br", "note": "Bonds cut: 4 Ga–O and 2 Ga–Br. It had 1 of its 3 ligands, and took 2 from other atoms.", "r²SCAN+rVV10": 4.34, "RPBE": 1.57, "rev-vdW-DF2": 3.6, "HSE06": 3.09}], "agreement": {"margin": 0.03, "all methods": {"on_each_member's_sign": {"agree": 3, "disagree": 0}, "on_each_pair's_order": {"agree": 2, "disagree": 0, "too_close_to_tell": 1}}, "RPBE against r²SCAN+rVV10": {"on_each_member's_sign": {"agree": 3, "disagree": 0}, "on_each_pair's_order": {"agree": 2, "disagree": 0, "too_close_to_tell": 1}, "mean_difference": -2.65, "mean_absolute_difference_as_percent_of_the_mean_size": 57.8, "mean_absolute_difference_in_changes_between_members_as_percent_of_their_mean_size": 50.0}, "rev-vdW-DF2 against r²SCAN+rVV10": {"on_each_member's_sign": {"agree": 3, "disagree": 0}, "on_each_pair's_order": {"agree": 2, "disagree": 0, "too_close_to_tell": 1}, "mean_difference": -0.81, "mean_absolute_difference_as_percent_of_the_mean_size": 17.6, "mean_absolute_difference_in_changes_between_members_as_percent_of_their_mean_size": 25.6}, "HSE06 against r²SCAN+rVV10": {"on_each_member's_sign": {"agree": 3, "disagree": 0}, "on_each_pair's_order": {"agree": 2, "disagree": 0, "too_close_to_tell": 1}, "mean_difference": -1.16, "mean_absolute_difference_as_percent_of_the_mean_size": 25.2, "mean_absolute_difference_in_changes_between_members_as_percent_of_their_mean_size": 53.7}}}, {"quantity": "the energy to take off H₂O(g), in eV", "methods_and_checks": ["r²SCAN+rVV10. Each value is one local removal from the lowest structure that a search found, with ligands from within 5 Å. What stays behind was only relaxed, so a value is an upper bound, and can jump by several eV between members with the atom that was within reach and how well its hole heals. All the methods share those structures, so their agreement doesn't make such a jump a trend in etching. None has been checked against a measurement. RPBE, rev-vdW-DF2 and HSE06 are single points on the r²SCAN+rVV10 structures and lattice, and of those only rev-vdW-DF2 has dispersion. The cell keeps the untreated lattice, so a modified layer can be strained. Energies have no zero-point, thermal or spin–orbit terms, and none is a barrier."], "members": [{"member": "F", "note": "Bonds cut: 2 Ga–O and 1 O–H. It had 1 of its 2 ligands, and took 1 from other atoms.", "r²SCAN+rVV10": 2.78, "RPBE": 1.57, "rev-vdW-DF2": 2.35, "HSE06": 2.34}, {"member": "Cl", "note": "Bonds cut: 2 Ga–O and 1 O–H. It had 1 of its 2 ligands, and took 1 from other atoms.", "r²SCAN+rVV10": 2.51, "RPBE": 1.23, "rev-vdW-DF2": 2.08, "HSE06": 2.06}, {"member": "Br", "note": "Bonds cut: 2 Ga–O and 1 O–H. It had 1 of its 2 ligands, and took 1 from other atoms.", "r²SCAN+rVV10": 2.44, "RPBE": 1.19, "rev-vdW-DF2": 2.01, "HSE06": 1.99}], "agreement": {"margin": 0.03, "all methods": {"on_each_member's_sign": {"agree": 3, "disagree": 0}, "on_each_pair's_order": {"agree": 3, "disagree": 0}}, "RPBE against r²SCAN+rVV10": {"on_each_member's_sign": {"agree": 3, "disagree": 0}, "on_each_pair's_order": {"agree": 3, "disagree": 0}, "mean_difference": -1.25, "mean_absolute_difference_as_percent_of_the_mean_size": 48.4, "mean_absolute_difference_in_changes_between_members_as_percent_of_their_mean_size": 20.6}, "rev-vdW-DF2 against r²SCAN+rVV10": {"on_each_member's_sign": {"agree": 3, "disagree": 0}, "on_each_pair's_order": {"agree": 3, "disagree": 0}, "mean_difference": -0.43, "mean_absolute_difference_as_percent_of_the_mean_size": 16.7, "mean_absolute_difference_in_changes_between_members_as_percent_of_their_mean_size": 0.0}, "HSE06 against r²SCAN+rVV10": {"on_each_member's_sign": {"agree": 3, "disagree": 0}, "on_each_pair's_order": {"agree": 3, "disagree": 0}, "mean_difference": -0.447, "mean_absolute_difference_as_percent_of_the_mean_size": 17.3, "mean_absolute_difference_in_changes_between_members_as_percent_of_their_mean_size": 2.9}}}]}